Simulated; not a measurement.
{"formula": "Y2Si3", "space_group": "Cmcm", "property": "orbital make-up of the electronic states", "method": {"name": "r²SCAN, with Löwdin's projections of the states", "program": "our DFT code", "known_error": "In our tests on 61 crystals, our DFT code and VASP agreed within 0.05 eV on a centre and 1 point on a share nine times in ten, but another choice of orbitals often changes a share by 10 to 60% of itself, and typically moves a centre by 0.1 eV, or by 0.3 for an early metal's d and 0.7 for a metal's p."}, "notes": ["Our DFT code projects the states on free atoms' orbitals, made orthogonal by Löwdin's method, and our own script averages over energy, so counts and shares are approximate.", "A shell's centre is the mean energy of the middle 80% of its filled states, over all its element's atoms, and its marks are the means around their 10% and 90% points. Its count includes its share of the bonds, so a formally empty shell has one too.", "Energies are from the Fermi level, and states are counted down to −17 eV. A shell may have gaps between its marks, so its centre is a mean and needn't be a level. Weight in a distant band can pull a mark far out, and the centre too.", "Densities of states are of both spins, and are converged to about 5%, except beside narrow peaks and in dips. Those at the Fermi level are averaged over about 0.1 eV, so beside a steep edge they take in its tail.", "The rest of the states lies in shells that aren't named, such as most elements' outer s, or in no orbital, as between the atoms. Most metals' empty p shells aren't projected on, so their neighbours' counts and shares take in part of that weight.", "The d shell of Y is wide enough to take in part of the neighbours' states, so its weight in the filled states and at the Fermi level can be too high."], "values": {"filled_shells": {"Y 4d": {"electrons_per_atom": 2.3, "centre_eV": -2.5, "lower_mark_eV": -7.8, "upper_mark_eV": -0.4}, "Si 3p": {"electrons_per_atom": 2.9, "centre_eV": -4.05, "lower_mark_eV": -8.4, "upper_mark_eV": -1.4}}, "states_at_the_fermi_level_per_eV_per_atom": 0.36, "mean_states_per_eV_per_atom_in_ranges_from_the_fermi_level": {"−1.5 to 0 eV": 0.4, "−0.3 to 0 eV": 0.35, "0 to 0.3 eV": 0.3, "0 to 1.5 eV": 0.45}, "shares_at_the_fermi_level_percent": {"Y 4d": 47, "Si 3p": 36, "the rest": 17}, "states_at_the_fermi_level_per_eV_per_atom_of_its_element": {"Y 4d": 0.43, "Si 3p": 0.21}}, "structure": {"cell": {"a": 4.154, "b": 24.51, "c": 3.934}, "sites": [["Y", "4c", 0, 0.0692, 0.25], ["Y", "4c", 0, 0.7975, 0.25], ["Si", "4c", 0, 0.3813, 0.25], ["Si", "4c", 0, 0.4755, 0.25], ["Si", "4c", 0, 0.677, 0.25]], "relaxed_in": "r²SCAN", "starting_structure": "a guess, made by putting other elements into another crystal's structure, and relaxing or resizing it with learned potentials"}, "ground_state": {"method": "r²SCAN", "program": "our DFT code", "energy_above_hull_meV_per_atom": 44, "magnetic_order": "none"}, "notes_on_the_results": {"notes": ["Within 1.5 eV of the Fermi level the density of states, per eV and atom and averaged over about 0.1 eV, is highest (0.62) at +0.60 eV. Within 1.5 eV of the Fermi level it is lowest (0.27) at the lower end of that range."]}, "run_times": {"this_property": ["Our DFT code, r²SCAN single point with density of states (10 atoms, 9×9×9 k-mesh, 4,352-point k-mesh for the density of states): 31 s on 16 vCPUs (AMD EPYC)."]}}